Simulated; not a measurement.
{"formula": "La4In3Si", "space_group": "Pmm2", "property": "a calculation that gave no result", "of": {"calculation": "a calculation of field gradients", "settings": {"element": "In", "spin_orbit": false}}, "method": {"name": "a calculation of field gradients, for the crystal as relaxed in r²SCAN", "program": "dft"}, "notes": ["The remaining notes are on the crystal's structure and ground state.", "r²SCAN can give a metal moments that are too large, or that the real one lacks, and can choose the wrong order."], "caution": "The crystal's structure or ground state is in some doubt; see the notes after the results.", "structure": {"cell": {"a": 4.436, "b": 4.756, "c": 11.907}, "sites": [["La", "1a", 0, 0, 0], ["La", "1b", 0, 0.5, 0.4974], ["La", "1c", 0.5, 0, 0.268], ["La", "1d", 0.5, 0.5, 0.7888], ["In", "1a", 0, 0, 0.716], ["In", "1b", 0, 0.5, 0.2061], ["In", "1c", 0.5, 0, 0.559], ["Si", "1d", 0.5, 0.5, 0.063]], "relaxed_in": "r²SCAN", "starting_structure": "a guess, made by putting other elements into a known structure and scaling its cell"}, "ground_state": {"method": "r²SCAN", "program": "dft", "energy_above_hull_meV_per_atom": 34, "magnetic_order": "antiferromagnetic", "kind_of_order_is_decided_in_this_method": false}, "notes_on_the_results": {"notes": ["The electrons settled in another state when they were calculated again.", "The remaining notes are on the crystal's structure and ground state.", "The magnetic order is undecided, since the lowest states are too close to rank with confidence."]}, "run_times": {"this_calculation": ["r²SCAN single point with electric field gradients, with its SCF unconverged (16 atoms, 360 k-points, spin-polarised): 6.7 min on 16 vCPUs (AMD EPYC).", "r²SCAN single point with electric field gradients, 3 runs (16 atoms, spin-polarised): from 8.9 min (216 k-points) to 12 min (360 k-points) on 16 vCPUs (AMD EPYC), summing to 32 min.", "Together these used 10 vCPU-hours."]}}